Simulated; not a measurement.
{"material": "amorphous As₁₂Ge₆Te₅₀.₈Se₃₁.₂", "family": "chalcogenide glasses", "design": {"Ge": 6, "As": 12, "Sb": 0, "Si": 0, "Ga": 0, "chalcogens": {"Te": 62, "Se": 38}}, "nominal_atomic_percent": {"As": 12, "Ge": 6, "Te": 50.84, "Se": 31.16}, "method": "One small cell of this glass, which a learned potential quenched from the melt. r²SCAN-D3 in the DFT code relaxed the atoms without spin, in a cell whose volume the potential had set, and HSE06 was run on the result. A gap lies between a cell's highest filled and lowest empty levels at Γ. The gap without tail states leaves about four orbitals per hundred atoms out of each band. The formation energy is from the elements' crystals, with no correction. The quench is many orders of magnitude faster than any real melt's, and the glass has no hydrogen or pores, so a deposited film may be denser or lighter. This composition may crystallise or unmix when it is really melted. In tests r²SCAN-D3 lowered the potential's resting cells by 20 to 75 meV/atom, so the potential's structures are approximate.", "check_against_measurements": "None of these values has been checked against measurements.", "atoms_in_the_cell": {"As": 10, "Ge": 5, "Se": 26, "Te": 42}, "shows_crystalline_order": false, "formation_energy_ev_per_atom": 0.041, "r2scan_gap_ev": 0.609, "r2scan_gap_without_tail_states_ev": 1.123, "hse06_gap_ev": 0.909, "hse06_gap_without_tail_states_ev": 1.517, "relaxation": {"converged": true, "steps": 24, "energy_change_ev": -4.263, "largest_force_left_ev_per_angstrom": 0.057}, "structure_from_the_learned_potential": {"cubic_cell_side_angstrom": 14.107, "positions_angstrom": {"As": [[10.476, 7.683, 14.032], [4.979, 10.589, 4.196], [6.095, 0.219, 3.303], [12.978, 1.542, 12.552], [7.844, 8.575, 4.315], [11.8, 12.968, 5.569], [10.454, 3.399, 8.362], [1.498, 8.664, 13.492], [1.105, 12.357, 8.401], [8.601, 1.599, 5.427]], "Ge": [[7.154, 3.226, 0.441], [7.379, 3.56, 6.388], [7.534, 5.151, 2.881], [6.921, 14.043, 13.015], [9.883, 1.832, 12.94]], "Se": [[12.312, 4.559, 5.025], [8.61, 3.081, 2.333], [10.202, 11.166, 5.824], [9.078, 5.034, 7.23], [13.584, 5.805, 9.23], [11.656, 2.7, 0.126], [7.002, 0.377, 10.683], [8.244, 3.45, 12.462], [4.949, 3.995, 11.635], [4.795, 12.397, 2.604], [6.251, 5.398, 0.882], [6.07, 11.812, 13.205], [12.234, 9.227, 13.438], [5.921, 2.835, 8.133], [13.187, 1.442, 3.301], [9.078, 13.954, 13.985], [5.994, 8.866, 2.815], [5.553, 1.461, 0.177], [1.781, 8.892, 11.115], [13.42, 13.904, 8.961], [6.988, 13.907, 5.522], [11.068, 1.339, 10.962], [2.189, 4.64, 6.696], [5.345, 11.831, 7.49], [9.144, 6.9, 3.129], [2.699, 9.954, 3.587]], "Te": [[1.584, 13.19, 5.935], [2.397, 4.314, 11.862], [13.836, 11.538, 4.593], [12.353, 10.545, 1.515], [12.791, 8.31, 3.55], [5.607, 5.048, 9.387], [2.245, 2.11, 7.262], [10.458, 10.486, 9.982], [4.54, 7.944, 6.709], [1.578, 4.642, 3.422], [2.053, 5.654, 9.135], [3.958, 7.851, 13.995], [12.543, 2.782, 6.821], [12.539, 13.127, 13.447], [9.085, 10.838, 3.572], [13.31, 9.677, 10.407], [7.628, 8.5, 7.907], [13.328, 5.463, 11.797], [7.498, 11.1, 8.871], [1.649, 1.772, 0.14], [2.312, 7.863, 5.007], [7.493, 7.388, 11.632], [5.914, 5.117, 4.901], [9.509, 0.989, 7.808], [4.212, 11.865, 11.433], [10.343, 8.209, 8.459], [8.281, 9.167, 13.536], [3.55, 3.156, 2.117], [4.739, 8.178, 11.384], [12.158, 6.036, 1.973], [4.452, 0.335, 10.473], [0.52, 5.373, 0.93], [0.901, 12.517, 12.358], [11.121, 14.024, 3.26], [13.878, 10.157, 7.725], [0.852, 1.731, 9.698], [4.065, 1.574, 4.353], [3.676, 10.096, 8.261], [0.894, 0.024, 2.161], [12.847, 6.822, 6.097], [1.909, 11.122, 0.41], [10.632, 6.32, 11.795]]}}, "structure_relaxed_by_dft": {"cubic_cell_side_angstrom": 14.107, "positions_angstrom": {"As": [[10.75, 7.884, 13.802], [5.368, 10.639, 4.049], [6.38, 0.447, 3.296], [12.791, 1.222, 12.589], [8.052, 8.218, 4.314], [11.842, 12.753, 5.664], [10.719, 3.659, 8.269], [1.488, 8.48, 13.323], [1.003, 12.256, 8.549], [8.792, 1.822, 5.515]], "Ge": [[7.041, 3.269, 0.347], [7.517, 3.78, 6.43], [7.519, 5.147, 2.756], [6.694, 14.033, 12.913], [9.759, 1.908, 12.898]], "Se": [[12.655, 4.871, 4.992], [8.567, 3.079, 2.195], [10.524, 10.792, 6.161], [9.291, 5.246, 7.129], [13.749, 5.672, 9.604], [11.557, 2.41, 0.224], [6.733, 0.474, 10.616], [8.226, 3.609, 12.45], [4.805, 4.409, 11.569], [6.283, 12.338, 2.454], [5.993, 5.293, 0.925], [5.311, 12.15, 13.44], [12.565, 9.438, 13.664], [6.011, 3.174, 8.154], [12.953, 1.072, 3.381], [8.852, 14.011, 13.896], [6.314, 8.817, 2.748], [5.449, 1.549, 0.075], [1.654, 8.864, 10.963], [13.302, 13.785, 8.971], [7.113, 0.087, 5.593], [10.986, 1.547, 10.941], [2.112, 4.516, 7.001], [5.04, 12.017, 7.418], [9.197, 6.789, 2.685], [3.188, 10.547, 3.117]], "Te": [[1.605, 13.109, 6.118], [2.28, 3.606, 11.848], [13.982, 11.448, 4.757], [11.224, 10.306, 1.745], [12.509, 8.342, 3.482], [5.478, 5.469, 9.423], [2.812, 2.259, 7.986], [10.161, 10.617, 10.498], [4.222, 8.189, 6.185], [1.017, 3.585, 3.673], [2.082, 6.152, 8.977], [3.968, 7.654, 13.598], [12.472, 2.81, 6.471], [12.218, 12.818, 13.129], [9.108, 10.653, 4.023], [13.225, 9.607, 10.538], [7.489, 9.06, 7.521], [14.087, 5.182, 12.118], [7.192, 11.536, 8.752], [1.753, 0.75, 0.192], [2.085, 8.356, 4.448], [7.712, 7.351, 11.784], [6.007, 5.189, 4.843], [9.541, 1.313, 7.973], [4.042, 11.937, 11.216], [9.743, 8.334, 9.197], [8.666, 9.532, 13.085], [3.13, 2.654, 2.036], [5.106, 8.409, 11.191], [12.362, 6.097, 1.793], [4.134, 0.497, 10.567], [0.888, 5.473, 1.586], [0.767, 12.468, 12.372], [10.81, 13.729, 3.457], [13.679, 10.169, 7.835], [0.799, 1.553, 9.827], [4.012, 1.163, 4.196], [3.549, 10.052, 8.093], [0.597, 13.558, 2.367], [13.933, 6.928, 5.966], [1.86, 10.929, 0.29], [10.847, 6.366, 11.711]]}}, "run_times": ["a learned potential's quench at 0.5 K/ps in LAMMPS, 4 melts to a run, 4 runs (398 to 401 atoms): 5,544 to 5,718 s each on 4 vCPUs (AMD EPYC).", "a learned potential's quench of 6 small cells in LAMMPS (81 atoms): 272 s on 4 vCPUs (AMD EPYC).", "r²SCAN-D3 relaxation, 6 runs (81 to 83 atoms): 279 to 557 s each on 16 vCPUs (AMD EPYC, Intel Xeon).", "r²SCAN-D3 single point, 6 runs (81 to 83 atoms): 13 to 54 s each on 16 vCPUs (AMD EPYC, Intel Xeon).", "HSE06 single point, 6 runs (81 to 83 atoms): 34 to 136 s each on 16 vCPUs (AMD EPYC, Intel Xeon)."]}